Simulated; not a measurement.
{"series": "The cleavage of fcc Cu, with Sb on Cu sites, 1 in 4 cells", "what_changes": "the plane", "about": "These values are gathered from the members' own records, and the series may have further members that aren't given here. A pair of members is compared in the methods that have both. The methods disagree on it if two put it in opposite orders, each by more than any stated margin, and it's otherwise too close to tell if one is within that margin. Signs are counted likewise. A percentage is null where the mean size is within the margin. Agreement between methods doesn't show that they're right.", "quantities": [{"quantity": "the change in the relaxed work of separation, in eV for each guest", "methods_and_checks": ["The work of separation is the energy to part the crystal at a cut, per unit area, and so is the sum of the two new faces' energies. The rigid one moves the two sides apart with no atom relaxed, and the traction is its slope with the opening. The relaxed work's change for each guest is the guest's energy on the new face less that in the crystal, which is the segregation energy in Rice and Wang's theory of embrittlement. A negative one weakens the crystal. The number of guests is fixed, as in a fast fracture, and every cell is neutral. r²SCAN relaxed a member in VASP 6.6.1 (a patched build), and any other functional is a single point on its structures, strained to its own lattice but for HSE06 and r²SCAN+rVV10. On the cases calculated so far, the main method missed its check against published measurements, most of them taken from abstracts or at second hand: against solutes' measured enthalpies of segregation to elements' surfaces, the sign was right in 63 of 69. The size was off by 85% (0.33 eV) at the median of 30, and typically 1.7 times the measured one, and the order was right in 87% of the pairs whose measurements differ by over 30%."], "members": [{"member": "(1 1 1)", "r2SCAN": -2.09, "PBEsol": -1.91, "RPBE": -1.61, "r2SCAN+rVV10": -2.08}, {"member": "(1 0 0)", "r2SCAN": -1.96, "PBEsol": -1.81, "RPBE": -1.52, "r2SCAN+rVV10": -2.01}], "agreement": {"margin": 0.03, "all methods": {"on_each_member's_sign": {"agree": 2, "disagree": 0}, "on_each_pair's_order": {"agree": 1, "disagree": 0}}, "PBEsol against r2SCAN": {"on_each_member's_sign": {"agree": 2, "disagree": 0}, "on_each_pair's_order": {"agree": 1, "disagree": 0}, "mean_difference": 0.165, "mean_absolute_difference_as_percent_of_the_mean_size": 8.1, "mean_absolute_difference_in_changes_between_members_as_percent_of_their_mean_size": 23.1}, "RPBE against r2SCAN": {"on_each_member's_sign": {"agree": 2, "disagree": 0}, "on_each_pair's_order": {"agree": 1, "disagree": 0}, "mean_difference": 0.46, "mean_absolute_difference_as_percent_of_the_mean_size": 22.7, "mean_absolute_difference_in_changes_between_members_as_percent_of_their_mean_size": 30.8}, "r2SCAN+rVV10 against r2SCAN": {"on_each_member's_sign": {"agree": 2, "disagree": 0}, "on_each_pair's_order": {"agree": 1, "disagree": 0}, "mean_difference": -0.02, "mean_absolute_difference_as_percent_of_the_mean_size": 1.5, "mean_absolute_difference_in_changes_between_members_as_percent_of_their_mean_size": 46.2}}}, {"quantity": "the change in the peak of the rigid traction, in per cent", "methods_and_checks": ["The work of separation is the energy to part the crystal at a cut, per unit area, and so is the sum of the two new faces' energies. The rigid one moves the two sides apart with no atom relaxed, and the traction is its slope with the opening. The relaxed work's change for each guest is the guest's energy on the new face less that in the crystal, which is the segregation energy in Rice and Wang's theory of embrittlement. A negative one weakens the crystal. The number of guests is fixed, as in a fast fracture, and every cell is neutral. r²SCAN relaxed a member in VASP 6.6.1 (a patched build), and any other functional is a single point on its structures, strained to its own lattice but for HSE06 and r²SCAN+rVV10. On the cases calculated so far, the main method missed its check against published measurements, most of them taken from abstracts or at second hand: against solutes' measured enthalpies of segregation to elements' surfaces, the sign was right in 63 of 69. The size was off by 85% (0.33 eV) at the median of 30, and typically 1.7 times the measured one, and the order was right in 87% of the pairs whose measurements differ by over 30%."], "members": [{"member": "(1 1 1)", "r2SCAN": -33.0, "PBEsol": -28.5, "RPBE": -30.7, "r2SCAN+rVV10": -30.3}, {"member": "(1 0 0)", "r2SCAN": -24.0, "PBEsol": -21.0, "RPBE": -22.6, "r2SCAN+rVV10": -22.4}], "agreement": {"margin": 1.0, "all methods": {"on_each_member's_sign": {"agree": 2, "disagree": 0}, "on_each_pair's_order": {"agree": 1, "disagree": 0}}, "PBEsol against r2SCAN": {"on_each_member's_sign": {"agree": 2, "disagree": 0}, "on_each_pair's_order": {"agree": 1, "disagree": 0}, "mean_difference": 3.75, "mean_absolute_difference_as_percent_of_the_mean_size": 13.2, "mean_absolute_difference_in_changes_between_members_as_percent_of_their_mean_size": 16.7}, "RPBE against r2SCAN": {"on_each_member's_sign": {"agree": 2, "disagree": 0}, "on_each_pair's_order": {"agree": 1, "disagree": 0}, "mean_difference": 1.85, "mean_absolute_difference_as_percent_of_the_mean_size": 6.5, "mean_absolute_difference_in_changes_between_members_as_percent_of_their_mean_size": 10.0}, "r2SCAN+rVV10 against r2SCAN": {"on_each_member's_sign": {"agree": 2, "disagree": 0}, "on_each_pair's_order": {"agree": 1, "disagree": 0}, "mean_difference": 2.15, "mean_absolute_difference_as_percent_of_the_mean_size": 7.5, "mean_absolute_difference_in_changes_between_members_as_percent_of_their_mean_size": 12.2}}}]}